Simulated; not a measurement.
{"formula": "Co4AlS8", "space_group": "F-43m", "property": "magnetic ground state among collinear orders", "method": {"name": "r²SCAN", "program": "dft", "known_error": "On metals of V to Ni other than oxides and halides in our tests, it told rightly whether a magnet has a net moment or is an antiferromagnet in 82 of 96, made strong magnets' net moments 14% too large on average, and gave moments to 13 of 22 that have no magnetic order. Its competing phases and elements may have used any of our builds. Put on one zero, their energies agreed within 0.13 meV per atom in nine of ten, but about one magnetic run in fifty ended in another state."}, "notes": ["The moments are spins alone, and a site's is that within a sphere whose radius is about 0.4 of its atom's shortest bond.", "A label such as S1 counts that element's sites, in the structure's order.", "In our tests r²SCAN made most magnetic metals' net moments too large, a few by over half. A weak moment can be several times too large, and even a large one may not be real."], "caution": "Some of these results are doubtful; see the notes after them.", "structure": {"cell": {"a": 9.532}, "sites": [["Co", "16e", 0.3793, 0.3793, 0.3793], ["Al", "4a", 0, 0, 0], ["S", "16e", 0.1369, 0.1369, 0.1369], ["S", "16e", 0.6104, 0.6104, 0.6104]], "relaxed_in": "r²SCAN", "starting_structure": "a guess, made by putting other elements into a structure that a learned potential had relaxed, and scaling its cell"}, "values": {"magnetic_order": "ferromagnetic", "kind_of_order_is_decided_in_this_method": true, "net_moment_μB_per_formula_unit": 0.99, "magnetisation_T": 0.054, "site_moments_μB": {"Co": 0.15, "S1": 0.04, "S2": 0.03}, "spin_polarisation_at_fermi_level_percent": -66, "whole_band_gap_of_the_insulating_spin_eV": 1.09, "list_of_orders": [{"order": "parallel spins", "energy_meV_per_magnetic_atom": 0}, {"order": "no moments", "energy_meV_per_magnetic_atom": 5.8}]}, "ground_state": {"method": "r²SCAN", "program": "dft", "energy_above_hull_meV_per_atom": 59}, "notes_on_the_results": {"notes": ["By their coarse meshes of k-points, the list's energies can be several meV off.", "The polarisation is averaged over about 0.1 eV, and is negative since it favours the minority spin.", "DFT often gives a metal weak moments that the real one lacks, so this one's may not be real.", "This is the lowest state found from 11 collinear starts. The list's distances and energies, per Co, are from rougher runs with fewer k-points, on the structure relaxed from parallel spins. With the full k-points, and relaxed only where that promised a gain, the best other state lies 5.9 meV per Co higher.", "The ground state's Fermi level lies less than 0.1 eV below a gap of about 0.9 eV, with 1 hole between them for every 13 atoms. It is a half-metal, with its gap in the majority spin. The polarisation's average reaches an edge of that gap, so the polarisation isn't a half-metal's 100% in the other spin, and the crystal may only be near one."]}}